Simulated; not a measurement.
{"step": "HCN* → CH* + N*", "face": "Mo(110)", "method": "r²SCAN+rVV10 single points in two plane-wave PAW programs, our DFT code and VASP 6.6.1 (at 600 eV, mostly on its GW or hard potentials, with real-space projectors and from a rough start in RPBE), on a saddle and the minima on its two sides, as rev-vdW-DF2 made them from a learned potential's path. They share the slab of 64 atoms, the k-mesh and the smearing. Both values are without spin, so that they can be compared. rev-vdW-DF2 found no moment at the saddle, though r²SCAN may have a lower, magnetic state. The minima needn't be the lowest states of the reactants and products, and a star marks what is adsorbed. This tests the programs, and says nothing of the functional's own error.", "bonded": {"before": "C to 3 Mo; N to 3 Mo", "top": "C to 3 Mo; N to 3 Mo", "after": "C to 4 Mo; N to 3 Mo"}, "top_above_the_minimum_before_it_eV": {"our DFT code": 0.623, "VASP": 0.622, "difference": "0.001 eV, 0.2% of their mean size"}, "top_above_the_minimum_after_it_eV": {"our DFT code": 1.73, "VASP": 1.73, "difference": "0.000 eV, 0.0% of their mean size"}, "run_times": ["r²SCAN+rVV10 single point on a slab in our DFT code, with a search for lower electronic states, 3 runs (67 atoms): 104 to 115 s each on 16 vCPUs (AMD EPYC)."]}